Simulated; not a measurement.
{"formula": "Ca2InVO6", "space_group": "P2_1/c", "property": "infrared spectrum", "method": {"name": "r²SCAN, from the harmonic vibrations at Γ and the Born charges", "program": "dft", "known_error": "In our tests of r²SCAN on 200 measured infrared and Raman lines of 41 crystals, half of the frequencies were within 1.6% and nine in ten within 7%, soft ones worst, but no intensity was compared with a measurement."}, "notes": ["By symmetry, the optical modes are 12Ag + 12Bg, seen in Raman spectra alone; and 17Au + 16Bu, seen in infrared spectra alone.", "Only a few kinds of bond are examined in naming a mode's motion, so it may also stretch others.", "The lines are at their harmonic, transverse frequencies. Stability away from Γ wasn't calculated. Intensities are areas, averaged over directions and for a mole of the formula as it's written. A relative one has the largest as 100, and is null where symmetry forbids the line. Brackets give the direction of the field that is absorbed. Only the main shares of the kinetic energy are given.", "The remaining notes are on the crystal's structure and ground state.", "In our tests on thirteen oxides of pentavalent V, the gap in r²SCAN was from 13% narrower than the measured one to 30% wider, and more often wider."], "caution": "Some of these results are doubtful; see the notes after them.", "structure": {"cell": {"a": 5.404, "b": 5.593, "c": 9.45, "beta": 125.08}, "sites": [["Ca", "4e", 0.2346, 0.0553, 0.7485], ["In", "2a", 0, 0, 0], ["V", "2d", 0.5, 0, 0.5], ["O", "4e", 0.172, 0.1861, 0.4534], ["O", "4e", 0.2641, 0.7207, 0.446], ["O", "4e", 0.3634, 0.0323, 0.2677]], "relaxed_in": "r²SCAN", "starting_structure": "a guess, made by putting other elements into a known structure and scaling its cell"}, "values": {"infrared_active_lines": 33, "strongest_line_cm-1": 165, "its_intensity_km_per_mol": 1207, "total_intensity_km_per_mol": 15013, "highest_polar_longitudinal_frequency_cm-1": 729, "lines": [{"frequency_cm-1": 98, "symmetry": "Au (∥ b)", "relative_intensity": 14, "raman_active": false, "kinetic_energy": "In 44%, O 21%, Ca 20%"}, {"frequency_cm-1": 108, "symmetry": "Bu (⊥ b)", "relative_intensity": 45, "raman_active": false, "kinetic_energy": "Ca 36%, O 32%, In 30%"}, {"frequency_cm-1": 116, "symmetry": "Bu (⊥ b)", "relative_intensity": 0, "raman_active": false, "kinetic_energy": "V 39%, In 34%, Ca 22%"}, {"frequency_cm-1": 118, "symmetry": "Au (∥ b)", "relative_intensity": 1, "raman_active": false, "kinetic_energy": "In 32%, Ca 31%, V 27%"}, {"frequency_cm-1": 129, "symmetry": "Au (∥ b)", "relative_intensity": 6, "raman_active": false, "kinetic_energy": "In 37%, Ca 31%, V 22%"}, {"frequency_cm-1": 155, "symmetry": "Au (∥ b)", "relative_intensity": 23, "raman_active": false, "kinetic_energy": "Ca 50%, In 36%"}, {"frequency_cm-1": 160, "symmetry": "Bu (⊥ b)", "relative_intensity": 71, "raman_active": false, "kinetic_energy": "O 48%, Ca 31%, In 18%"}, {"frequency_cm-1": 161, "symmetry": "Ag", "relative_intensity": null, "raman_active": true, "kinetic_energy": "O 74%, Ca 26%", "motion": "turns VO₆ groups"}, {"frequency_cm-1": 164, "symmetry": "Ag", "relative_intensity": null, "raman_active": true, "kinetic_energy": "Ca 78%, O 22%"}, {"frequency_cm-1": 165, "symmetry": "Au (∥ b)", "relative_intensity": 100, "raman_active": false, "kinetic_energy": "O 59%, In 23%"}, {"frequency_cm-1": 167, "symmetry": "Bg", "relative_intensity": null, "raman_active": true, "kinetic_energy": "Ca 61%, O 39%"}, {"frequency_cm-1": 182, "symmetry": "Bu (⊥ b)", "relative_intensity": 93, "raman_active": false, "kinetic_energy": "In 45%, O 31%, Ca 16%"}, {"frequency_cm-1": 192, "symmetry": "Bu (⊥ b)", "relative_intensity": 81, "raman_active": false, "kinetic_energy": "In 43%, Ca 25%, O 24%"}, {"frequency_cm-1": 197, "symmetry": "Ag", "relative_intensity": null, "raman_active": true, "kinetic_energy": "Ca 89%"}, {"frequency_cm-1": 201, "symmetry": "Bg", "relative_intensity": null, "raman_active": true, "kinetic_energy": "O 53%, Ca 47%"}, {"frequency_cm-1": 202, "symmetry": "Au (∥ b)", "relative_intensity": 0, "raman_active": false, "kinetic_energy": "O 39%, Ca 32%, In 27%"}, {"frequency_cm-1": 206, "symmetry": "Bu (⊥ b)", "relative_intensity": 63, "raman_active": false, "kinetic_energy": "O 48%, Ca 45%"}, {"frequency_cm-1": 220, "symmetry": "Bg", "relative_intensity": null, "raman_active": true, "kinetic_energy": "O 67%, Ca 33%", "motion": "turns VO₆ groups"}, {"frequency_cm-1": 222, "symmetry": "Au (∥ b)", "relative_intensity": 15, "raman_active": false, "kinetic_energy": "O 48%, Ca 26%"}, {"frequency_cm-1": 225, "symmetry": "Bg", "relative_intensity": null, "raman_active": true, "kinetic_energy": "Ca 59%, O 41%"}, {"frequency_cm-1": 250, "symmetry": "Bg", "relative_intensity": null, "raman_active": true, "kinetic_energy": "Ca 71%, O 29%"}, {"frequency_cm-1": 258, "symmetry": "Ag", "relative_intensity": null, "raman_active": true, "kinetic_energy": "Ca 72%, O 28%"}, {"frequency_cm-1": 265, "symmetry": "Au (∥ b)", "relative_intensity": 65, "raman_active": false, "kinetic_energy": "O 54%, Ca 26%"}, {"frequency_cm-1": 265, "symmetry": "Ag", "relative_intensity": null, "raman_active": true, "kinetic_energy": "O 81%, Ca 19%", "motion": "turns VO₆ groups"}, {"frequency_cm-1": 282, "symmetry": "Bu (⊥ b)", "relative_intensity": 12, "raman_active": false, "kinetic_energy": "O 44%, V 21%, Ca 21%", "motion": "shifts VO₆ groups"}, {"frequency_cm-1": 292, "symmetry": "Au (∥ b)", "relative_intensity": 0, "raman_active": false, "kinetic_energy": "O 68%, V 23%", "motion": "bends VO₆ groups"}, {"frequency_cm-1": 303, "symmetry": "Bu (⊥ b)", "relative_intensity": 63, "raman_active": false, "kinetic_energy": "O 73%", "motion": "bends VO₆ groups"}, {"frequency_cm-1": 312, "symmetry": "Bg", "relative_intensity": null, "raman_active": true, "kinetic_energy": "O 78%, Ca 22%", "motion": "turns VO₆ groups"}, {"frequency_cm-1": 313, "symmetry": "Au (∥ b)", "relative_intensity": 28, "raman_active": false, "kinetic_energy": "O 79%", "motion": "bends VO₆ groups"}, {"frequency_cm-1": 316, "symmetry": "Bu (⊥ b)", "relative_intensity": 51, "raman_active": false, "kinetic_energy": "O 66%, V 22%", "motion": "bends VO₆ groups"}, {"frequency_cm-1": 320, "symmetry": "Ag", "relative_intensity": null, "raman_active": true, "kinetic_energy": "O 90%", "motion": "turns VO₆ groups"}, {"frequency_cm-1": 329, "symmetry": "Bu (⊥ b)", "relative_intensity": 93, "raman_active": false, "kinetic_energy": "V 67%, In 18%"}, {"frequency_cm-1": 335, "symmetry": "Au (∥ b)", "relative_intensity": 94, "raman_active": false, "kinetic_energy": "V 64%"}, {"frequency_cm-1": 355, "symmetry": "Au (∥ b)", "relative_intensity": 0, "raman_active": false, "kinetic_energy": "O 58%, Ca 20%, V 17%"}, {"frequency_cm-1": 362, "symmetry": "Bu (⊥ b)", "relative_intensity": 95, "raman_active": false, "kinetic_energy": "O 41%, V 38%"}, {"frequency_cm-1": 381, "symmetry": "Bu (⊥ b)", "relative_intensity": 5, "raman_active": false, "kinetic_energy": "O 69%, V 18%", "motion": "bends VO₆ groups"}, {"frequency_cm-1": 388, "symmetry": "Ag", "relative_intensity": null, "raman_active": true, "kinetic_energy": "O 96%", "motion": "bends VO₆ groups"}, {"frequency_cm-1": 400, "symmetry": "Bg", "relative_intensity": null, "raman_active": true, "kinetic_energy": "O 98%", "motion": "bends VO₆ groups"}, {"frequency_cm-1": 432, "symmetry": "Ag", "relative_intensity": null, "raman_active": true, "kinetic_energy": "O 100%", "motion": "stretches V–O antisymmetrically"}, {"frequency_cm-1": 434, "symmetry": "Au (∥ b)", "relative_intensity": 10, "raman_active": false, "kinetic_energy": "O 50%, V 34%", "motion": "bends VO₆ groups"}, {"frequency_cm-1": 441, "symmetry": "Bg", "relative_intensity": null, "raman_active": true, "kinetic_energy": "O 98%", "motion": "stretches V–O antisymmetrically"}, {"frequency_cm-1": 441, "symmetry": "Ag", "relative_intensity": null, "raman_active": true, "kinetic_energy": "O 100%", "motion": "stretches V–O antisymmetrically"}, {"frequency_cm-1": 451, "symmetry": "Bu (⊥ b)", "relative_intensity": 3, "raman_active": false, "kinetic_energy": "O 56%, V 31%", "motion": "bends VO₆ groups"}, {"frequency_cm-1": 471, "symmetry": "Ag", "relative_intensity": null, "raman_active": true, "kinetic_energy": "O 100%", "motion": "bends VO₆ groups"}, {"frequency_cm-1": 472, "symmetry": "Bg", "relative_intensity": null, "raman_active": true, "kinetic_energy": "O 99%", "motion": "bends VO₆ groups"}, {"frequency_cm-1": 492, "symmetry": "Ag", "relative_intensity": null, "raman_active": true, "kinetic_energy": "O 100%", "motion": "bends VO₆ groups"}, {"frequency_cm-1": 494, "symmetry": "Bg", "relative_intensity": null, "raman_active": true, "kinetic_energy": "O 99%", "motion": "bends VO₆ groups"}, {"frequency_cm-1": 497, "symmetry": "Au (∥ b)", "relative_intensity": 3, "raman_active": false, "kinetic_energy": "O 84%", "motion": "bends VO₆ groups"}, {"frequency_cm-1": 516, "symmetry": "Bu (⊥ b)", "relative_intensity": 0, "raman_active": false, "kinetic_energy": "O 98%", "motion": "stretches In–O"}, {"frequency_cm-1": 531, "symmetry": "Au (∥ b)", "relative_intensity": 50, "raman_active": false, "kinetic_energy": "O 97%", "motion": "bends VO₆ groups"}, {"frequency_cm-1": 547, "symmetry": "Au (∥ b)", "relative_intensity": 8, "raman_active": false, "kinetic_energy": "O 83%, V 16%", "motion": "stretches V–O antisymmetrically"}, {"frequency_cm-1": 550, "symmetry": "Bu (⊥ b)", "relative_intensity": 82, "raman_active": false, "kinetic_energy": "O 98%", "motion": "stretches In–O"}, {"frequency_cm-1": 553, "symmetry": "Au (∥ b)", "relative_intensity": 8, "raman_active": false, "kinetic_energy": "O 91%", "motion": "stretches V–O antisymmetrically"}, {"frequency_cm-1": 565, "symmetry": "Bu (⊥ b)", "relative_intensity": 57, "raman_active": false, "kinetic_energy": "O 97%", "motion": "bends VO₆ groups"}, {"frequency_cm-1": 670, "symmetry": "Bg", "relative_intensity": null, "raman_active": true, "kinetic_energy": "O 97%", "motion": "stretches V–O antisymmetrically"}, {"frequency_cm-1": 741, "symmetry": "Bg", "relative_intensity": null, "raman_active": true, "kinetic_energy": "O 99%", "motion": "stretches V–O symmetrically"}, {"frequency_cm-1": 761, "symmetry": "Ag", "relative_intensity": null, "raman_active": true, "kinetic_energy": "O 100%", "motion": "stretches V–O symmetrically"}]}, "ground_state": {"method": "r²SCAN", "program": "dft", "energy_above_hull_meV_per_atom": 89, "magnetic_order": "none"}, "notes_on_the_results": {"notes": ["The second strongest line, at 362 cm⁻¹, is 95% as strong as the strongest, so a small error could make them change places.", "The Born charges, as means over directions and each element's atoms, are 2.45 for Ca, 4.37 for In, 7.42 for V and −2.78 for O. A line's dipole needn't follow from the mean Born charges, since their principal values run from −4.77 to −1.72 for O."]}, "run_times": {"this_property": ["r²SCAN DFPT Γ-point phonons, permittivity and Born charges with their ground state (20 atoms, 72 k-points, further k-points of its own for the field's response): 2.5 min on 16 vCPUs (Intel Xeon)."]}}